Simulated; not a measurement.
{"material": "F-43m SiC(110) on Fm-3m CaS(100)", "family": "junctions of semiconductors and insulators", "design": {"substrate": "CaS", "film": "SiC", "fit": 1}, "method": "One abrupt interface between two stoichiometric slabs in vacuum, at 0 K, with the film strained to the substrate. Indices are on the axes of each space group's standard setting. Each crystal was relaxed beforehand in r²SCAN+rVV10 in VASP. The learned potential PET-MAD ranked its faces and endings, and with D3 chose the arrangement, and but for magnetic metals and some other magnets set the film's thinning and inner displacements and each slab's far face, which DFT holds as they are. r²SCAN+rVV10 in our DFT code (PAW, 480 eV, dipole correction) relaxed up to 6 Å on each side of the interface, and the same atoms of each slab alone, for up to three pairs of endings. The values are those of the pair with the highest work of separation less the cost of its two cuts, which is the potential's less what the bare slabs gain in DFT. Band edges are those of the unstrained bulk crystals in HSE06, plus any spin–orbit shift from r²SCAN in VASP, lined up by the atoms' potentials in each slab's middle, and followed to the interface along any field there.", "check_against_measurements": {"summary": "The valence offsets were compared with published measurements on 103 pairs, whatever face was measured, and the conduction offsets on 40, many of them derived from measured gaps. They were 0.91 and 0.93 eV off (root mean square). Half of the valence offsets were within 0.38 eV, but 19 missed by over 1 eV, and the worst by 3.9 eV. Sorted afterwards, those with a face that is said to be made neutral by a partly filled plane, or with a warning of a field, did no better than predicting no change, and those with a gap of over 6 eV were about 1.2 eV off. The work and the dipole are unchecked. About a fifth of the library was added after this comparison: most of its magnets, ordered alloys and semimetals, every crystal of over 24 atoms, and those with Pr, Nd or a noble gas.", "properties": {"valence offset": {"bar": "missed, with a mean error in a change of 0.92 eV, against a bar of 0.35 and 1.76 for predicting no change", "least_change_taken_as_resolved": "0.95 eV"}, "conduction offset": {"bar": "missed, with a mean error in a change of 0.70 eV, against a bar of 0.35 and 1.42 for predicting no change", "least_change_taken_as_resolved": "0.95 eV"}}}, "known_limit": "Our DFT code often warns that a k-mesh, which is shifted off Γ, lacks the crystal's symmetry. For 107 bulk crystals with that warning, the HSE06 gaps were within 0.1 eV of VASP's. Its effect on the slabs is untested.", "warnings": ["Nothing tests how far the two crystals would react in time, or whether this interface could be grown. Other faces, endings or oxygen contents can give very different values."], "caution": "Some of these results are doubtful; see the notes after them.", "substrate": {"formula": "CaS", "space_group": "Fm-3m", "lattice_lengths_A": [5.684, 5.684, 5.684], "face": "(100)", "cells_in_the_ending": 1, "outer_planes_before_relaxing": "CaS, CaS at 2.8 Å", "on_the_relaxed_bare_face": "each element's outermost atom lies at a depth of 0.0 Å for S and 0.1 Å for Ca", "hse06_gap_eV": 3.4, "r2scan_rvv10_gap_without_spin_orbit_coupling_eV": 2.75, "spin_orbit_coupling_included": false, "bare_ionisation_energy_eV": 5.33, "bare_electron_affinity_eV": 1.94}, "film": {"formula": "SiC", "space_group": "F-43m", "lattice_lengths_A": [4.35, 4.35, 4.35], "face": "(110)", "cells_in_the_ending": 1, "outer_planes_before_relaxing": "SiC, SiC at 1.5 Å", "on_the_relaxed_bare_face": "each element's outermost atom lies at a depth of 0.0 Å for C and 0.2 Å for Si", "note": "The lattice lengths are the unstrained crystal's, and the bare levels the strained film's.", "hse06_gap_eV": 2.22, "r2scan_rvv10_gap_without_spin_orbit_coupling_eV": 1.68, "spin_orbit_coupling_included": false, "bare_ionisation_energy_eV": 6.74, "bare_electron_affinity_eV": 4.52}, "fit": "6 cells of SiC(110) on 5 of CaS(100), with [1-10] along [01-3], in 80.8 Å² and 214 atoms; the film is strained by +3.3% and −2.6% in the plane and −0.7% along its normal", "values": {"valence_offset_eV": 0.26, "conduction_offset_eV": -0.91, "work_of_separation_J_per_m2": 0.69, "shortest_distance_across_A": 2.31, "interface_dipole_eV": 1.67, "alignment": "straddling (type I), with the lower conduction edge in SiC and the higher valence edge in SiC"}, "standard_errors": {}, "definitions": {"valence_offset_eV": "The film's valence edge less the substrate's.", "conduction_offset_eV": "The film's conduction edge less the substrate's.", "work_of_separation_J_per_m2": "The energy to part the interface into two relaxed slabs, with the film still strained.", "shortest_distance_across_A": "The shortest distance between an atom of the substrate and one of the film.", "interface_dipole_eV": "How far joining raises the film's levels against the substrate's, from where a common vacuum level puts them."}, "search": ["the learned potential PET-MAD, with D3's dispersion, relaxed 32 placings, and has a work of separation of 0.73 J/m² for this one", "CaS ends, before relaxing and in one cell of its face, in CaS, CaS at 2.8 Å", "SiC ends, before relaxing and in one cell of its face, in SiC, SiC at 1.5 Å"], "other_endings": [], "bonding": "shortest distance across 2.31 Å (Si–S, the film's atom first); contacts within 1.17 times their covalent radii and 0.7 Å of both atoms' shortest: Si–S 2.5 per nm² at 2.31 Å, C–Ca 3.7 per nm² at 2.59–2.82 Å, Si–Ca 2.5 per nm² at 2.99–3.25 Å", "structure": {"cell_A": [[4.019, 8.039, 0.0], [-8.039, 4.019, 0.0], [0.0, 0.0, 50.4]], "symbols": "Ca S Ca S Ca S Ca S Ca S Ca S Ca S Ca S Ca S Ca S Ca S Ca S Ca S Ca S Ca S Ca S Ca S Ca S Ca S Ca S Ca S Ca S Ca S Ca S Ca S Ca S Ca S Ca S Ca S Ca S Ca S Ca S Ca S Ca S Ca S Si C Si C Si C Si C Si C Si C Si C Si C Si C Si C Si C Si C Si C Si C Si C Si C Si C Si C Si C Si C Si C Si C Si C Si C Si C Si C Si C Si C Si C Si C Si C Si C Si C Si C Si C Si C Si C Si C Si C Si C Si C Si C Si C Si C Si C Si C Si C Si C Si C Si C Si C Si C Si C Si C Si C Si C Si C Si C Si C Si C Si C Si C Si C Si C Si C Si C Si C Si C Si C Si C Si C Si C", "substrate_atoms": 70, "positions_from_the_learned_potential_A": [[-4.02, 4.02, 7.02], [-2.01, 6.03, 6.94], [-2.01, 6.03, 9.78], [-4.02, 4.02, 9.82], [-4.02, 4.02, 12.64], [-2.01, 6.03, 12.64], [-2.01, 6.03, 15.48], [-4.02, 4.02, 15.48], [-4.02, 4.02, 18.32], [-2.01, 6.03, 18.32], [-2.02, 6.03, 21.13], [-3.99, 3.92, 21.24], [-3.77, 4.13, 24.33], [-2.03, 6.05, 23.78], [-4.02, 8.04, 7.02], [-2.01, 10.05, 6.94], [-2.01, 10.05, 9.78], [-4.02, 8.04, 9.82], [-4.02, 8.04, 12.64], [-2.01, 10.05, 12.64], [-2.01, 10.05, 15.48], [-4.02, 8.04, 15.48], [-4.02, 8.04, 18.32], [-2.01, 10.05, 18.32], [-2.03, 10.06, 21.11], [-4.03, 8.09, 21.14], [-4.2, 8.02, 23.96], [-2.22, 9.86, 24.64], [-4.02, 12.06, 7.02], [-6.03, 6.03, 6.94], [-6.03, 6.03, 9.78], [-4.02, 12.06, 9.82], [0.0, 0.0, 12.64], [-6.03, 6.03, 12.64], [-6.03, 6.03, 15.48], [0.0, 0.0, 15.48], [0.0, 0.0, 18.32], [-6.03, 6.03, 18.32], [-5.99, 5.98, 21.12], [-4.02, 12.05, 21.2], [-8.0, 4.0, 24.17], [-5.93, 5.89, 23.79], [0.0, 4.02, 7.02], [2.01, 6.03, 6.94], [2.01, 6.03, 9.78], [0.0, 4.02, 9.82], [0.0, 4.02, 12.64], [2.01, 6.03, 12.64], [2.01, 6.03, 15.48], [0.0, 4.02, 15.48], [0.0, 4.02, 18.32], [2.01, 6.03, 18.32], [1.98, 6.08, 21.16], [0.0, 3.99, 21.14], [0.18, 4.05, 23.91], [1.92, 6.16, 23.9], [0.0, 8.04, 7.02], [-2.01, 2.01, 6.94], [-2.01, 2.01, 9.78], [0.0, 8.04, 9.82], [0.0, 8.04, 12.64], [-2.01, 2.01, 12.64], [-2.01, 2.01, 15.48], [0.0, 8.04, 15.48], [0.0, 8.04, 18.32], [-2.01, 2.01, 18.32], [-1.99, 2.0, 21.14], [-0.03, 8.12, 21.23], [-0.2, 7.95, 24.21], [-1.69, 2.1, 24.45], [-3.43, 4.94, 43.21], [-3.53, 6.67, 43.46], [-4.56, 7.18, 42.01], [-2.2, 4.33, 41.98], [-3.23, 4.84, 40.41], [-3.57, 6.69, 40.44], [-4.56, 7.18, 38.91], [-2.22, 4.34, 38.91], [-3.22, 4.84, 37.38], [-3.57, 6.69, 37.38], [-4.56, 7.18, 35.86], [-2.23, 4.34, 35.86], [-3.22, 4.84, 34.33], [-3.57, 6.69, 34.33], [-4.56, 7.18, 32.8], [-2.23, 4.34, 32.8], [-3.22, 4.83, 31.28], [-3.56, 6.68, 31.29], [-4.57, 7.18, 29.79], [-2.22, 4.34, 29.74], [-3.22, 4.81, 28.19], [-3.52, 6.65, 28.25], [-4.74, 7.29, 27.06], [-2.25, 4.31, 26.68], [0.59, 2.93, 43.21], [0.49, 4.66, 43.46], [-0.55, 5.17, 42.01], [-6.22, 6.34, 41.98], [0.79, 2.83, 40.41], [0.45, 4.68, 40.44], [-0.54, 5.17, 38.91], [-6.24, 6.35, 38.91], [0.8, 2.83, 37.38], [0.45, 4.68, 37.38], [-0.54, 5.18, 35.86], [-6.24, 6.35, 35.86], [0.8, 2.83, 34.33], [0.45, 4.68, 34.33], [-0.54, 5.18, 32.8], [-6.24, 6.35, 32.8], [0.79, 2.83, 31.29], [0.46, 4.68, 31.28], [-0.55, 5.19, 29.77], [-6.26, 6.36, 29.77], [0.76, 2.84, 28.22], [0.47, 4.68, 28.2], [-0.79, 5.27, 26.98], [-6.22, 6.37, 26.81], [-0.75, 10.3, 43.21], [-4.87, 3.99, 43.46], [-5.9, 4.5, 42.01], [0.48, 9.69, 41.98], [-0.55, 10.2, 40.41], [-4.91, 4.01, 40.44], [-5.9, 4.5, 38.91], [0.46, 9.7, 38.91], [-0.54, 10.2, 37.38], [-4.91, 4.01, 37.38], [-5.9, 4.51, 35.86], [0.45, 9.7, 35.86], [-0.54, 10.2, 34.33], [-4.91, 4.01, 34.33], [-5.9, 4.51, 32.8], [0.45, 9.7, 32.8], [-0.54, 10.2, 31.28], [-4.9, 4.0, 31.28], [-5.91, 4.51, 29.79], [0.45, 9.7, 29.75], [-0.55, 10.19, 28.2], [-4.89, 4.0, 28.22], [-6.15, 4.64, 27.02], [0.45, 9.67, 26.75], [3.27, 8.29, 43.21], [-0.85, 1.98, 43.46], [-1.88, 2.49, 42.01], [-3.54, 11.7, 41.98], [3.47, 8.19, 40.41], [-0.89, 2.0, 40.44], [-1.88, 2.49, 38.91], [-3.56, 11.71, 38.91], [3.48, 8.19, 37.38], [-0.89, 2.0, 37.38], [-1.88, 2.5, 35.86], [-3.57, 11.71, 35.86], [3.48, 8.19, 34.33], [-0.89, 2.0, 34.33], [-1.88, 2.5, 32.8], [-3.57, 11.71, 32.8], [3.48, 8.19, 31.27], [-0.89, 2.0, 31.26], [-1.89, 2.49, 29.72], [-3.57, 11.72, 29.74], [3.48, 8.2, 28.19], [-0.9, 2.0, 28.15], [-2.01, 2.51, 26.66], [-3.58, 11.73, 26.7], [-2.09, 7.62, 43.21], [-2.19, 9.35, 43.46], [-3.22, 9.86, 42.01], [-0.86, 7.01, 41.98], [-1.89, 7.52, 40.41], [-2.23, 9.37, 40.44], [-3.22, 9.86, 38.91], [-0.88, 7.02, 38.91], [-1.88, 7.52, 37.38], [-2.23, 9.37, 37.38], [-3.22, 9.86, 35.86], [-0.89, 7.02, 35.86], [-1.88, 7.52, 34.33], [-2.23, 9.37, 34.33], [-3.22, 9.86, 32.8], [-0.89, 7.02, 32.8], [-1.88, 7.53, 31.28], [-2.23, 9.37, 31.26], [-3.23, 9.87, 29.72], [-0.89, 7.03, 29.75], [-1.89, 7.55, 28.19], [-2.21, 9.38, 28.17], [-3.24, 9.95, 26.67], [-0.83, 7.01, 26.72], [1.93, 5.61, 43.21], [1.83, 7.34, 43.46], [0.79, 7.85, 42.01], [-4.88, 9.02, 41.98], [2.13, 5.51, 40.41], [1.79, 7.36, 40.44], [0.8, 7.85, 38.91], [-4.9, 9.03, 38.91], [2.14, 5.51, 37.38], [1.79, 7.36, 37.38], [0.8, 7.85, 35.86], [-4.91, 9.03, 35.86], [2.14, 5.51, 34.33], [1.79, 7.36, 34.33], [0.8, 7.85, 32.8], [-4.91, 9.03, 32.8], [2.14, 5.5, 31.27], [1.8, 7.35, 31.29], [0.8, 7.85, 29.8], [-4.91, 9.02, 29.73], [2.17, 5.49, 28.14], [1.85, 7.32, 28.25], [0.61, 7.96, 27.09], [-4.77, 8.99, 26.71]], "relaxed_positions_A": [[-4.02, 4.02, 7.02], [-2.01, 6.03, 6.94], [-2.01, 6.03, 9.78], [-4.02, 4.02, 9.82], [-4.02, 4.02, 12.64], [-2.01, 6.03, 12.64], [-2.01, 6.03, 15.48], [-4.02, 4.02, 15.48], [-4.02, 4.02, 18.32], [-2.01, 6.03, 18.32], [-2.02, 6.02, 21.13], [-3.99, 3.92, 21.22], [-3.77, 4.1, 24.32], [-2.03, 6.04, 23.78], [-4.02, 8.04, 7.02], [-2.01, 10.05, 6.94], [-2.01, 10.05, 9.78], [-4.02, 8.04, 9.82], [-4.02, 8.04, 12.64], [-2.01, 10.05, 12.64], [-2.01, 10.05, 15.48], [-4.02, 8.04, 15.48], [-4.02, 8.04, 18.32], [-2.01, 10.05, 18.32], [-2.02, 10.06, 21.12], [-4.03, 8.09, 21.13], [-4.17, 8.03, 23.93], [-2.21, 9.88, 24.62], [-4.02, 12.06, 7.02], [-6.03, 6.03, 6.94], [-6.03, 6.03, 9.78], [-4.02, 12.06, 9.82], [0.0, 0.0, 12.64], [-6.03, 6.03, 12.64], [-6.03, 6.03, 15.48], [0.0, 0.0, 15.48], [0.0, 0.0, 18.32], [-6.03, 6.03, 18.32], [-5.98, 5.97, 21.12], [-4.02, 12.05, 21.2], [-8.0, 3.99, 24.16], [-5.9, 5.88, 23.8], [0.0, 4.02, 7.02], [2.01, 6.03, 6.94], [2.01, 6.03, 9.78], [0.0, 4.02, 9.82], [0.0, 4.02, 12.64], [2.01, 6.03, 12.64], [2.01, 6.03, 15.48], [0.0, 4.02, 15.48], [0.0, 4.02, 18.32], [2.01, 6.03, 18.32], [1.98, 6.08, 21.16], [0.01, 3.98, 21.14], [0.2, 4.03, 23.91], [1.91, 6.15, 23.91], [0.0, 8.04, 7.02], [-2.01, 2.01, 6.94], [-2.01, 2.01, 9.78], [0.0, 8.04, 9.82], [0.0, 8.04, 12.64], [-2.01, 2.01, 12.64], [-2.01, 2.01, 15.48], [0.0, 8.04, 15.48], [0.0, 8.04, 18.32], [-2.01, 2.01, 18.32], [-1.99, 2.0, 21.15], [-0.03, 8.12, 21.22], [-0.21, 7.96, 24.2], [-1.69, 2.09, 24.44], [-3.43, 4.95, 43.23], [-3.54, 6.68, 43.47], [-4.57, 7.19, 42.03], [-2.21, 4.33, 41.99], [-3.23, 4.85, 40.43], [-3.58, 6.69, 40.45], [-4.57, 7.19, 38.92], [-2.23, 4.35, 38.92], [-3.23, 4.85, 37.4], [-3.57, 6.69, 37.4], [-4.57, 7.19, 35.87], [-2.23, 4.35, 35.87], [-3.23, 4.85, 34.34], [-3.57, 6.69, 34.34], [-4.57, 7.19, 32.81], [-2.23, 4.35, 32.81], [-3.22, 4.84, 31.28], [-3.56, 6.69, 31.29], [-4.58, 7.19, 29.79], [-2.23, 4.34, 29.75], [-3.22, 4.82, 28.19], [-3.52, 6.65, 28.24], [-4.75, 7.28, 27.04], [-2.25, 4.31, 26.69], [0.59, 2.94, 43.23], [0.48, 4.67, 43.47], [-0.55, 5.18, 42.03], [-6.23, 6.34, 41.99], [0.79, 2.84, 40.43], [0.44, 4.68, 40.45], [-0.55, 5.18, 38.92], [-6.25, 6.36, 38.92], [0.79, 2.84, 37.4], [0.45, 4.68, 37.4], [-0.55, 5.18, 35.87], [-6.25, 6.36, 35.87], [0.79, 2.84, 34.34], [0.45, 4.68, 34.34], [-0.55, 5.18, 32.81], [-6.25, 6.36, 32.81], [0.79, 2.83, 31.3], [0.45, 4.68, 31.28], [-0.56, 5.2, 29.78], [-6.27, 6.36, 29.78], [0.75, 2.85, 28.23], [0.46, 4.68, 28.21], [-0.79, 5.27, 26.97], [-6.25, 6.38, 26.82], [-0.75, 10.31, 43.23], [-4.88, 4.0, 43.47], [-5.91, 4.51, 42.03], [0.47, 9.69, 41.99], [-0.55, 10.21, 40.43], [-4.92, 4.01, 40.45], [-5.91, 4.51, 38.92], [0.45, 9.7, 38.92], [-0.55, 10.21, 37.4], [-4.91, 4.01, 37.4], [-5.91, 4.51, 35.87], [0.45, 9.71, 35.87], [-0.55, 10.21, 34.34], [-4.91, 4.01, 34.34], [-5.91, 4.51, 32.81], [0.45, 9.71, 32.81], [-0.55, 10.2, 31.28], [-4.9, 4.01, 31.28], [-5.92, 4.52, 29.78], [0.44, 9.71, 29.76], [-0.55, 10.18, 28.19], [-4.89, 3.99, 28.2], [-6.14, 4.64, 26.99], [0.46, 9.65, 26.74], [3.27, 8.3, 43.23], [-0.86, 1.99, 43.47], [-1.89, 2.5, 42.03], [-3.55, 11.7, 41.99], [3.47, 8.2, 40.43], [-0.9, 2.0, 40.45], [-1.89, 2.5, 38.92], [-3.57, 11.71, 38.92], [3.47, 8.2, 37.4], [-0.89, 2.0, 37.4], [-1.89, 2.5, 35.87], [-3.57, 11.72, 35.87], [3.47, 8.2, 34.34], [-0.89, 2.0, 34.34], [-1.89, 2.5, 32.81], [-3.57, 11.72, 32.81], [3.48, 8.2, 31.28], [-0.89, 2.0, 31.27], [-1.89, 2.5, 29.73], [-3.57, 11.72, 29.75], [3.48, 8.21, 28.18], [-0.9, 2.0, 28.17], [-2.01, 2.51, 26.69], [-3.57, 11.73, 26.71], [-2.09, 7.63, 43.23], [-2.2, 9.36, 43.47], [-3.23, 9.87, 42.03], [-0.87, 7.01, 41.99], [-1.89, 7.53, 40.43], [-2.24, 9.37, 40.45], [-3.23, 9.87, 38.92], [-0.89, 7.03, 38.92], [-1.89, 7.53, 37.4], [-2.23, 9.37, 37.4], [-3.23, 9.87, 35.87], [-0.89, 7.03, 35.87], [-1.89, 7.53, 34.34], [-2.23, 9.37, 34.34], [-3.23, 9.87, 32.81], [-0.89, 7.03, 32.81], [-1.89, 7.53, 31.29], [-2.23, 9.37, 31.27], [-3.23, 9.87, 29.73], [-0.9, 7.04, 29.76], [-1.89, 7.55, 28.19], [-2.21, 9.38, 28.18], [-3.24, 9.94, 26.68], [-0.85, 7.02, 26.74], [1.93, 5.62, 43.23], [1.82, 7.35, 43.47], [0.79, 7.86, 42.03], [-4.89, 9.02, 41.99], [2.13, 5.52, 40.43], [1.78, 7.36, 40.45], [0.79, 7.86, 38.92], [-4.91, 9.03, 38.92], [2.13, 5.52, 37.4], [1.79, 7.36, 37.4], [0.79, 7.86, 35.87], [-4.91, 9.04, 35.87], [2.13, 5.52, 34.34], [1.79, 7.36, 34.34], [0.79, 7.86, 32.81], [-4.91, 9.04, 32.81], [2.14, 5.51, 31.27], [1.8, 7.36, 31.29], [0.79, 7.86, 29.79], [-4.91, 9.03, 29.74], [2.17, 5.49, 28.13], [1.85, 7.32, 28.24], [0.62, 7.94, 27.07], [-4.78, 8.99, 26.7]], "largest_force_eV_per_A": 0.02}, "notes_on_the_results": {"warnings": ["Alone, the slab of SiC has states deep in its gap, as a face that isn't fully reconstructed does. Its bare levels, the dipole and the work may therefore be far from a real surface's, and so may the line-up where the crystals hardly bond."]}, "run_times": ["structure search with the learned potential PET-MAD and D3 (214 atoms): 608 s on 16 vCPUs (AMD EPYC).", "r²SCAN+rVV10 potentials and edges of a bulk crystal in our DFT code, 2 runs (2 atoms): 4 to 6 s each on 16 vCPUs (AMD EPYC, Intel Xeon).", "HSE06 band edges of a bulk crystal in our DFT code, 2 runs (2 atoms): 8 to 10 s each on 16 vCPUs (Intel Xeon).", "r²SCAN+rVV10 relaxation of a slab in our DFT code, 3 runs (70 to 214 atoms): 35 to 520 s each on 16 vCPUs (AMD EPYC, Intel Xeon).", "r²SCAN+rVV10 single point of a slab in our DFT code, 3 runs (70 to 214 atoms): 81 to 459 s each on 16 vCPUs (AMD EPYC, Intel Xeon)."]}